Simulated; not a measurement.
{"series": "Ordered monolayers: R–NH₂ → RNH₂*; bare β-Ga₂O₃(010), rebuilt into ridges; 4.37 molecules per nm²", "what_changes": "the tail", "about": "These values are gathered from the members' own records, and the series may have further members that aren't given here. A pair of members is compared in the methods that have both. The methods disagree on it if two put it in opposite orders, each by more than any stated margin, and it's otherwise too close to tell if one is within that margin. Signs are counted likewise. A percentage is null where the mean size is within the margin. Agreement between methods doesn't show that they're right.", "quantities": [{"quantity": "the energy of the equation, per molecule, in eV", "methods_and_checks": ["Plane-wave PAW DFT in VASP 6.6.1, at 0 K with no vibrations. rev-vdW-DF2 relaxed the structures, and r²SCAN+rVV10, optB88-vdW and BEEF-vdW are single points on those. These calculations missed our marks against measured monolayers, as their changes of work function are off by 69 to 87%, mostly too negative, and their energies are unchecked. A second, harder search of 55 random layers found a packing over 0.1 eV lower for 3 of them, by up to 0.3 eV (16%). It moved their changes of work function, which depend strongly on the packing, by about 0.14 eV (12%) on average, and by up to 1.6 eV."], "members": [{"member": "R = butyl", "optB88-vdW": -1.68}, {"member": "R = phenyl", "note": "Not every molecule has a bond to the face, going by distances.", "rev-vdW-DF2": -1.32, "r²SCAN+rVV10": -1.51, "optB88-vdW": -1.53, "BEEF-vdW": -0.93}, {"member": "R = octyl", "optB88-vdW": -2.08}, {"member": "R = dodecyl", "rev-vdW-DF2": -2.1, "r²SCAN+rVV10": -2.21, "optB88-vdW": -2.56}, {"member": "R = octadecyl", "rev-vdW-DF2": -2.58, "r²SCAN+rVV10": -2.7, "optB88-vdW": -3.27, "BEEF-vdW": -2.11}]}, {"quantity": "the change of work function, in eV", "methods_and_checks": ["Plane-wave PAW DFT in VASP 6.6.1, at 0 K with no vibrations. rev-vdW-DF2 relaxed the structures, and r²SCAN+rVV10, optB88-vdW and BEEF-vdW are single points on those. These calculations missed our marks against measured monolayers, as their changes of work function are off by 69 to 87%, mostly too negative, and their energies are unchecked. A second, harder search of 55 random layers found a packing over 0.1 eV lower for 3 of them, by up to 0.3 eV (16%). It moved their changes of work function, which depend strongly on the packing, by about 0.14 eV (12%) on average, and by up to 1.6 eV."], "members": [{"member": "R = butyl"}, {"member": "R = phenyl", "note": "Not every molecule has a bond to the face, going by distances."}, {"member": "R = octyl"}, {"member": "R = dodecyl"}, {"member": "R = octadecyl"}]}]}